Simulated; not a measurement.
{"material": "I4mm Pb₂ZrTiO₆(100) [perovskite (110)] on Fddd Sc₂Te₃(001)", "family": "junctions of semiconductors and insulators", "design": {"substrate": "Sc2Te3", "film": "Pb2ZrTiO6", "fit": 1}, "method": "One abrupt interface between two stoichiometric slabs in vacuum, at 0 K, with the film strained to the substrate. The bulk runs that line the slabs up are on that build too, but HSE06's edges are from an earlier one, and keep the places that they have there against the middle of r²SCAN+rVV10's gap. Indices are on the axes of each space group's standard setting. Each crystal was relaxed beforehand in r²SCAN+rVV10 in VASP. The learned potential PET-MAD ranked its faces and endings, and with D3 chose the arrangement, and but for magnetic metals and some other magnets set the film's thinning and inner displacements and each slab's far face, which DFT at first holds as they are. On earlier builds of our DFT code (PAW, 480 eV, dipole correction), r²SCAN+rVV10 first relaxed up to 6 Å on each side of the interface, and the same atoms of each slab alone, for up to three pairs of endings. The reported pair is the one that then had the highest work of separation less the cost of its two cuts, which is the potential's less what the bare slabs gain in DFT. Our DFT code's own optimiser moved every atom of the film, in the joined cell and alone, and the substrate's outer layers in the joined cell. The bare substrate stayed as it was. Band edges are those of the unstrained bulk crystals in HSE06, plus any spin–orbit shift, lined up by the atoms' potentials in each slab's middle, and followed to the interface along any field there. The spin–orbit shifts of Sc₂Te₃ and Pb₂ZrTiO₆ are HSE06's own, on that build. They're how far the whole zone's edges move, against the mean potential, when the coupling is turned on.", "check_against_measurements": {"summary": "The valence offsets were compared with published measurements on 103 pairs, whatever face was measured, and the conduction offsets on 40, many of them derived from measured gaps. They were 0.91 and 0.93 eV off (root mean square). Half of the valence offsets were within 0.38 eV, but 19 missed by over 1 eV, and the worst by 3.9 eV. Sorted afterwards, those with a face that is said to be made neutral by a partly filled plane, or with a warning of a field, did no better than predicting no change, and those with a gap of over 6 eV were about 1.2 eV off. The work and the dipole are unchecked. About a fifth of the library was added after this comparison: most of its magnets, ordered alloys and semimetals, every crystal of over 24 atoms, and those with Pr, Nd or a noble gas.", "properties": {"valence offset": {"bar": "missed, with a mean error in a change of 0.92 eV, against a bar of 0.35 and 1.76 for predicting no change", "least_change_taken_as_resolved": "0.95 eV"}, "conduction offset": {"bar": "missed, with a mean error in a change of 0.70 eV, against a bar of 0.35 and 1.42 for predicting no change", "least_change_taken_as_resolved": "0.95 eV"}}}, "known_limit": "Our DFT code often warns that a k-mesh, which is shifted off Γ, lacks the crystal's symmetry. For 107 bulk crystals with that warning, the HSE06 gaps were within 0.1 eV of VASP's. Its effect on the slabs is untested.", "warnings": ["Pb₂ZrTiO₆ is a small ordered cell, which stands for a crystal whose mixed atoms are usually disordered. Its gap and band edges may differ from a random one's by a few tenths of an eV.", "Nothing tests how far the two crystals would react in time, or whether this interface could be grown. Other faces, endings or oxygen contents can give very different values."], "caution": "Some of these results are doubtful; see the notes after them.", "substrate": {"formula": "Sc2Te3", "space_group": "Fddd", "lattice_lengths_A": [8.261, 11.688, 24.725], "face": "(001)", "cells_in_the_ending": 1, "outer_planes_before_relaxing": "ScTe₂, Sc₂Te₂ at 2.1 Å", "on_the_relaxed_bare_face": "each element's outermost atom lies at a depth of 0.0 Å for Te and 0.5 Å for Sc", "hse06_gap_eV": 0.27, "r2scan_rvv10_gap_without_spin_orbit_coupling_eV": 0.25, "spin_orbit_coupling_included": true, "bare_ionisation_energy_eV": 4.7, "bare_electron_affinity_eV": 4.43}, "film": {"formula": "Pb2ZrTiO6", "space_group": "I4mm", "lattice_lengths_A": [5.683, 5.683, 8.287], "face": "(100)", "cells_in_the_ending": 1, "outer_planes_before_relaxing": "O₂, Pb₂ZrTiO₂ at 1.5 Å, O₄ at 2.9 Å (the cut goes through a plane of O₄, and leaves it partly filled, with O₂)", "on_the_relaxed_bare_face": "each element's outermost atom lies at a depth of 0.0 Å for O, 0.4 Å for Pb, 1.6 Å for Zr and 1.7 Å for Ti", "note": "The lattice lengths are the unstrained crystal's, and the bare levels the strained film's.", "hse06_gap_eV": 3.11, "r2scan_rvv10_gap_without_spin_orbit_coupling_eV": 2.58, "spin_orbit_coupling_included": true, "bare_ionisation_energy_eV": null, "bare_electron_affinity_eV": null}, "fit": "2 cells of Pb₂ZrTiO₆(100) on 2 of Sc₂Te₃(001), with [001] along [100], in 96.6 Å² and 220 atoms; the film is strained by +2.8% and −0.3% in the plane, and started at −0.5% along its normal", "values": {"valence_offset_eV": -2.75, "conduction_offset_eV": 0.1, "work_of_separation_J_per_m2": null, "shortest_distance_across_A": 1.9, "interface_dipole_eV": null, "alignment": "between types I and II, as the two conduction edges are nearly level"}, "standard_errors": {}, "definitions": {"valence_offset_eV": "The film's valence edge less the substrate's.", "conduction_offset_eV": "The film's conduction edge less the substrate's.", "work_of_separation_J_per_m2": "The energy to part the interface into two relaxed slabs, with the film still strained.", "shortest_distance_across_A": "The shortest distance between an atom of the substrate and one of the film.", "interface_dipole_eV": "How far joining raises the film's levels against the substrate's, from where a common vacuum level puts them."}, "search": ["Sc₂Te₃ ends, before relaxing and in one cell of its face, in ScTe₂, Sc₂Te₂ at 2.1 Å", "Pb₂ZrTiO₆ ends, before relaxing and in one cell of its face, in O₂, Pb₂ZrTiO₂ at 1.5 Å, O₄ at 2.9 Å (the cut goes through a plane of O₄, and leaves it partly filled, with O₂)", "Pb₂ZrTiO₆'s indices are on its ordered cell's axes, and its (100) is the (110) face of its parent perovskite"], "other_endings": [], "bonding": "shortest distance across 1.90 Å (O–Sc, the film's atom first); contacts within 1.17 times their covalent radii and 0.7 Å of both atoms' shortest: O–Sc 4.1 per nm² at 1.90–2.09 Å, Pb–Te 2.1 per nm² at 2.97–3.11 Å, Ti–Te 2.1 per nm² at 3.11–3.35 Å, Zr–Te 2.1 per nm² at 3.20–3.28 Å", "structure": {"cell_A": [[-4.768, 6.746, 0.0], [-9.545, -6.746, 0.0], [0.0, 0.0, 57.6]], "symbols": "Te Te Sc Sc Te Te Sc Sc Te Te Te Te Sc Sc Te Te Sc Sc Te Te Te Te Sc Sc Te Te Sc Sc Te Te Te Te Sc Sc Te Te Sc Sc Te Te Te Te Sc Sc Te Te Sc Sc Te Te Te Te Sc Sc Te Te Sc Sc Te Te Te Te Sc Sc Te Te Sc Sc Te Te Te Te Sc Sc Te Te Sc Sc Te Te O O Pb Pb Zr Ti O O O O O O Pb Pb Zr Ti O O O O O O Pb Pb Zr Ti O O O O O O Pb Pb Zr Ti O O O O O O Pb Pb Zr Ti O O O O O O Pb Pb Zr Ti O O O O O O Pb Pb Zr Ti O O O O O O Pb Pb Zr Ti O O O O O O Pb Pb Zr Ti O O O O O O Pb Pb Zr Ti O O O O O O Pb Pb Zr Ti O O O O O O Pb Pb Zr Ti O O O O O O Pb Pb Zr Ti O O O O O O Pb Pb Zr Ti O O O O", "substrate_atoms": 80, "positions_from_the_learned_potential_A": [[-9.68, -1.78, 7.03], [-4.63, 1.78, 7.04], [-11.93, -3.37, 7.58], [-3.58, 0.0, 9.08], [-1.13, 1.58, 9.29], [-13.18, -1.58, 9.29], [-5.96, 3.37, 9.08], [-11.93, -3.37, 11.27], [-4.76, 1.71, 11.2], [-9.55, -1.71, 11.2], [-13.12, -1.69, 13.28], [-1.19, 1.69, 13.28], [-5.96, 3.37, 13.31], [-2.38, 3.37, 15.33], [-9.56, -1.66, 15.34], [-4.75, 1.66, 15.34], [-4.77, 6.75, 15.35], [-5.96, 3.37, 17.37], [-1.19, 1.69, 17.39], [-13.12, -1.69, 17.39], [-4.77, 1.69, 19.46], [-9.54, -1.69, 19.46], [-7.16, 0.0, 19.49], [-8.35, -3.37, 21.51], [-3.56, 5.03, 21.52], [-10.75, -5.03, 21.52], [-10.73, -0.0, 21.53], [-0.0, -0.0, 23.55], [-9.54, -1.69, 23.58], [-4.77, 1.69, 23.58], [-1.2, 1.67, 25.59], [-13.1, -1.68, 25.57], [-10.75, 0.04, 25.73], [-14.18, 0.04, 27.63], [-4.88, 1.78, 27.54], [-9.52, -1.81, 27.61], [-2.42, 3.36, 27.59], [-3.69, 0.01, 29.38], [-3.61, 5.01, 29.64], [-1.23, 1.65, 29.64], [-2.52, -1.78, 7.03], [-11.78, 1.78, 7.04], [-4.77, -3.37, 7.58], [-10.74, 0.0, 9.08], [-8.29, 1.58, 9.29], [-6.03, -1.58, 9.29], [-8.35, -3.37, 9.08], [-4.77, -3.37, 11.27], [-7.15, -5.04, 11.2], [-7.16, 5.04, 11.2], [-5.96, -1.69, 13.28], [-8.35, 1.69, 13.28], [-8.35, -3.37, 13.31], [-4.77, -3.37, 15.33], [-2.4, -1.66, 15.34], [-11.91, 1.66, 15.34], [-7.16, -0.0, 15.35], [-8.35, -3.37, 17.37], [-8.35, 1.69, 17.39], [-5.96, -1.69, 17.39], [-7.16, -5.06, 19.46], [-7.15, 5.06, 19.46], [-0.0, -0.0, 19.49], [-5.96, 3.37, 21.51], [-5.95, -1.71, 21.52], [-8.37, 1.71, 21.52], [-3.58, -0.0, 21.53], [-7.16, 0.0, 23.55], [-2.39, -1.69, 23.58], [-11.93, 1.69, 23.58], [-8.35, 1.66, 25.64], [-5.96, -1.7, 25.64], [-3.59, -0.02, 25.63], [-7.21, -0.06, 27.69], [-11.87, 1.69, 27.78], [-7.1, 5.01, 27.63], [-9.53, 3.3, 27.72], [-10.26, -2.12, 30.49], [-5.98, -1.73, 29.78], [-8.14, 1.74, 29.76], [-6.16, -1.74, 50.57], [-10.57, 0.07, 50.37], [-7.98, -0.88, 49.5], [-10.5, 2.26, 49.49], [-9.58, -4.53, 49.32], [-11.65, -0.79, 49.28], [-8.33, 4.01, 49.43], [-10.95, -2.59, 49.31], [-10.97, -0.16, 47.72], [-8.64, 1.56, 48.3], [-5.94, -1.74, 47.8], [-8.34, -3.26, 48.03], [-12.76, 0.76, 46.4], [-10.3, -2.59, 46.64], [-9.39, 0.76, 46.58], [-7.05, -2.65, 46.58], [-8.39, -0.96, 46.56], [-6.15, -4.29, 46.56], [-6.11, -1.73, 45.13], [-8.42, -3.31, 45.19], [-10.87, -0.04, 45.14], [-8.43, 1.74, 45.08], [-8.02, -1.07, 43.75], [-10.32, 2.42, 43.74], [-9.42, -4.32, 43.73], [-11.79, -0.96, 43.73], [-8.43, 4.07, 43.71], [-10.84, -2.55, 43.73], [-10.88, -0.04, 42.31], [-8.42, 1.75, 42.36], [-6.1, -1.73, 42.31], [-8.43, -3.31, 42.25], [-12.79, 0.61, 40.92], [-10.32, -2.64, 40.91], [-9.42, 0.74, 40.9], [-7.02, -2.64, 40.91], [-8.43, -0.99, 40.89], [-6.07, -4.23, 40.9], [-6.11, -1.73, 39.48], [-8.42, -3.31, 39.54], [-10.87, -0.04, 39.48], [-8.43, 1.74, 39.42], [-8.02, -1.07, 38.09], [-10.32, 2.42, 38.08], [-9.42, -4.32, 38.08], [-11.79, -0.96, 38.08], [-8.43, 4.07, 38.06], [-10.84, -2.55, 38.07], [-10.88, -0.04, 36.66], [-8.42, 1.75, 36.71], [-6.1, -1.75, 36.62], [-8.43, -3.29, 36.64], [-12.8, 0.79, 35.47], [-10.32, -2.55, 35.35], [-9.46, 0.83, 35.21], [-6.99, -2.66, 35.22], [-8.45, -0.96, 35.14], [-6.16, -4.32, 35.32], [-6.13, -1.91, 33.76], [-8.49, -3.46, 34.01], [-11.03, -0.24, 34.05], [-8.71, 1.48, 33.44], [-7.98, -0.75, 32.62], [-10.4, 2.0, 31.67], [-9.38, -4.34, 32.51], [-6.93, 2.5, 32.51], [-8.25, 4.05, 32.48], [-11.09, -2.74, 32.29], [-5.72, 3.28, 31.51], [-8.7, -3.09, 31.12], [-1.38, 1.63, 50.57], [-5.8, 3.45, 50.37], [-3.21, 2.5, 49.5], [-5.73, 5.63, 49.49], [-4.81, -1.16, 49.32], [-6.88, 2.58, 49.28], [-13.1, 0.64, 49.43], [-6.18, 0.79, 49.31], [-6.2, 3.21, 47.72], [-3.87, 4.93, 48.3], [-1.16, 1.64, 47.8], [-3.57, 0.11, 48.03], [-7.99, 4.13, 46.4], [-5.53, 0.78, 46.64], [-4.62, 4.13, 46.58], [-2.28, 0.72, 46.58], [-3.62, 2.41, 46.56], [-1.38, -0.92, 46.56], [-1.34, 1.64, 45.13], [-3.65, 0.06, 45.19], [-6.1, 3.33, 45.14], [-3.65, 5.12, 45.08], [-3.25, 2.3, 43.75], [-5.54, 5.8, 43.74], [-4.65, -0.95, 43.73], [-7.02, 2.42, 43.73], [-13.2, 0.69, 43.71], [-6.07, 0.83, 43.73], [-6.11, 3.33, 42.31], [-3.65, 5.12, 42.36], [-1.33, 1.64, 42.31], [-3.66, 0.06, 42.25], [-8.02, 3.98, 40.92], [-5.54, 0.74, 40.91], [-4.65, 4.11, 40.9], [-2.25, 0.73, 40.91], [-3.66, 2.38, 40.89], [-1.3, -0.86, 40.9], [-1.34, 1.64, 39.48], [-3.65, 0.06, 39.54], [-6.1, 3.33, 39.48], [-3.65, 5.12, 39.42], [-3.25, 2.3, 38.09], [-5.54, 5.8, 38.08], [-4.65, -0.95, 38.08], [-7.02, 2.42, 38.08], [-13.2, 0.69, 38.06], [-6.07, 0.83, 38.07], [-6.11, 3.33, 36.66], [-3.65, 5.12, 36.71], [-1.29, 1.67, 36.58], [-3.6, 0.09, 36.67], [-8.0, 4.16, 35.38], [-5.56, 0.85, 35.28], [-4.68, 4.15, 35.22], [-2.22, 0.73, 35.19], [-3.66, 2.4, 35.14], [-1.34, -0.92, 35.27], [-1.37, 1.5, 33.7], [-3.69, -0.12, 34.06], [-6.24, 3.14, 34.11], [-3.87, 4.89, 33.47], [-3.4, 2.44, 32.44], [-5.73, 5.52, 31.92], [-4.58, -1.04, 32.55], [-11.92, -0.83, 32.62], [-13.05, 0.68, 32.37], [-6.13, 0.71, 32.63], [-10.59, -0.34, 31.36], [-3.47, 0.04, 31.26]], "relaxed_positions_A": [[-9.68, -1.78, 7.03], [-4.63, 1.78, 7.04], [-11.93, -3.37, 7.58], [-3.58, 0.0, 9.08], [-1.13, 1.58, 9.29], [-13.18, -1.58, 9.29], [-5.96, 3.37, 9.08], [-11.93, -3.37, 11.27], [-4.76, 1.71, 11.2], [-9.55, -1.71, 11.2], [-13.12, -1.69, 13.28], [-1.19, 1.69, 13.28], [-5.96, 3.37, 13.31], [-2.38, 3.37, 15.33], [-9.56, -1.66, 15.34], [-4.75, 1.66, 15.34], [-4.77, 6.75, 15.35], [-5.96, 3.37, 17.37], [-1.19, 1.69, 17.39], [-13.12, -1.69, 17.39], [-4.77, 1.69, 19.46], [-9.54, -1.69, 19.46], [-7.16, 0.0, 19.49], [-8.35, -3.37, 21.51], [-3.56, 5.03, 21.52], [-10.75, -5.03, 21.52], [-10.73, -0.0, 21.53], [0.0, 0.0, 23.55], [-9.54, -1.69, 23.58], [-4.77, 1.69, 23.58], [-1.2, 1.67, 25.61], [-13.1, -1.67, 25.61], [-10.74, 0.04, 25.72], [-14.18, 0.07, 27.64], [-4.87, 1.78, 27.55], [-9.52, -1.8, 27.64], [-2.41, 3.35, 27.6], [-3.66, 0.03, 29.4], [-3.59, 5.0, 29.68], [-1.22, 1.68, 29.67], [-2.52, -1.78, 7.03], [-11.78, 1.78, 7.04], [-4.77, -3.37, 7.58], [-10.74, 0.0, 9.08], [-8.29, 1.58, 9.29], [-6.03, -1.58, 9.29], [-8.35, -3.37, 9.08], [-4.77, -3.37, 11.27], [-7.15, -5.04, 11.2], [-7.16, 5.04, 11.2], [-5.96, -1.69, 13.28], [-8.35, 1.69, 13.28], [-8.35, -3.37, 13.31], [-4.77, -3.37, 15.33], [-2.4, -1.66, 15.34], [-11.91, 1.66, 15.34], [-7.16, 0.0, 15.35], [-8.35, -3.37, 17.37], [-8.35, 1.69, 17.39], [-5.96, -1.69, 17.39], [-7.16, -5.06, 19.46], [-7.15, 5.06, 19.46], [0.0, 0.0, 19.49], [-5.96, 3.37, 21.51], [-5.95, -1.71, 21.52], [-8.37, 1.71, 21.52], [-3.58, 0.0, 21.53], [-7.16, 0.0, 23.55], [-2.39, -1.69, 23.58], [-11.93, 1.69, 23.58], [-8.34, 1.66, 25.68], [-5.95, -1.7, 25.67], [-3.58, -0.02, 25.62], [-7.21, -0.07, 27.72], [-11.86, 1.68, 27.79], [-7.08, 5.01, 27.66], [-9.54, 3.31, 27.75], [-10.24, -2.04, 30.51], [-5.96, -1.72, 29.8], [-8.12, 1.75, 29.81], [-6.17, -1.9, 50.34], [-10.81, -0.17, 50.36], [-8.1, -0.98, 49.46], [-10.81, 2.08, 49.6], [-9.65, -4.47, 49.17], [-11.78, -0.93, 49.12], [-8.14, 4.25, 49.12], [-11.02, -2.72, 49.09], [-10.97, -0.34, 47.6], [-8.79, 1.58, 48.39], [-5.72, -1.7, 47.52], [-8.18, -3.06, 48.18], [-12.9, 0.76, 46.44], [-10.74, -2.8, 46.47], [-9.45, 0.76, 46.6], [-7.16, -2.7, 46.6], [-8.16, -0.77, 46.64], [-6.21, -4.32, 46.63], [-6.21, -1.84, 44.97], [-8.52, -3.39, 45.35], [-10.73, 0.07, 44.97], [-8.35, 1.86, 45.25], [-8.05, -1.08, 43.71], [-10.34, 2.44, 43.77], [-9.48, -4.32, 43.73], [-11.77, -0.9, 43.74], [-8.4, 4.13, 43.71], [-10.88, -2.53, 43.76], [-10.91, -0.1, 42.24], [-8.45, 1.69, 42.46], [-6.06, -1.62, 42.2], [-8.39, -3.2, 42.38], [-12.75, 0.71, 40.92], [-10.34, -2.51, 40.97], [-9.41, 0.79, 40.91], [-7.04, -2.61, 40.91], [-8.44, -0.96, 40.85], [-6.12, -4.24, 40.96], [-6.18, -1.83, 39.4], [-8.48, -3.41, 39.68], [-10.91, 0.0, 39.51], [-8.44, 1.76, 39.41], [-8.0, -1.01, 38.05], [-10.32, 2.53, 38.1], [-9.47, -4.27, 38.14], [-11.77, -0.91, 38.11], [-8.43, 4.11, 38.06], [-10.86, -2.53, 38.13], [-10.79, -0.02, 36.75], [-8.32, 1.79, 36.62], [-6.09, -1.67, 36.61], [-8.42, -3.19, 36.73], [-12.82, 0.83, 35.52], [-10.34, -2.54, 35.38], [-9.46, 0.85, 35.23], [-7.01, -2.62, 35.24], [-8.42, -0.92, 35.13], [-6.15, -4.27, 35.4], [-6.13, -1.91, 33.77], [-8.49, -3.46, 34.08], [-11.05, -0.23, 34.11], [-8.74, 1.5, 33.44], [-7.98, -0.74, 32.62], [-10.39, 2.05, 31.69], [-9.35, -4.32, 32.53], [-6.96, 2.52, 32.59], [-8.24, 4.07, 32.55], [-11.07, -2.67, 32.32], [-5.71, 3.28, 31.62], [-8.7, -3.04, 31.18], [-1.4, 1.47, 50.33], [-6.03, 3.2, 50.36], [-3.34, 2.39, 49.45], [-6.04, 5.46, 49.59], [-4.88, -1.11, 49.16], [-7.0, 2.45, 49.12], [-12.91, 0.89, 49.1], [-6.25, 0.66, 49.09], [-6.19, 3.03, 47.6], [-4.01, 4.96, 48.39], [-0.95, 1.67, 47.51], [-3.4, 0.3, 48.19], [-8.11, 4.12, 46.42], [-5.97, 0.58, 46.48], [-4.68, 4.14, 46.59], [-2.39, 0.67, 46.6], [-3.39, 2.6, 46.66], [-1.43, -0.94, 46.64], [-1.44, 1.54, 44.96], [-3.75, -0.02, 45.35], [-5.97, 3.45, 44.98], [-3.57, 5.23, 45.23], [-3.27, 2.29, 43.69], [-5.57, 5.79, 43.74], [-4.71, -0.93, 43.73], [-7.0, 2.48, 43.73], [-13.16, 0.75, 43.69], [-6.1, 0.84, 43.78], [-6.13, 3.29, 42.26], [-3.68, 5.07, 42.44], [-1.29, 1.75, 42.19], [-3.61, 0.17, 42.39], [-7.98, 4.14, 40.89], [-5.58, 0.84, 40.93], [-4.63, 4.15, 40.9], [-2.27, 0.76, 40.9], [-3.67, 2.4, 40.85], [-1.36, -0.87, 40.97], [-1.41, 1.53, 39.38], [-3.73, -0.07, 39.7], [-6.15, 3.39, 39.53], [-3.68, 5.17, 39.41], [-3.25, 2.31, 37.96], [-5.58, 5.82, 38.05], [-4.67, -0.88, 38.09], [-7.0, 2.47, 38.1], [-13.18, 0.77, 37.99], [-6.08, 0.86, 38.17], [-6.0, 3.43, 36.82], [-3.57, 5.15, 36.63], [-1.28, 1.76, 36.54], [-3.54, 0.15, 36.78], [-8.01, 4.22, 35.41], [-5.61, 0.88, 35.25], [-4.67, 4.18, 35.23], [-2.22, 0.78, 35.16], [-3.66, 2.41, 35.16], [-1.32, -0.87, 35.31], [-1.38, 1.53, 33.69], [-3.69, -0.12, 34.13], [-6.28, 3.12, 34.23], [-3.9, 4.89, 33.45], [-3.42, 2.51, 32.33], [-5.67, 5.55, 31.91], [-4.58, -1.02, 32.6], [-11.91, -0.81, 32.66], [-13.06, 0.69, 32.4], [-6.12, 0.74, 32.76], [-10.58, -0.29, 31.42], [-3.56, 0.1, 31.29]], "largest_force_eV_per_A": 0.028}, "notes_on_the_results": {"warnings": ["Spin–orbit coupling may close or invert Sc₂Te₃'s gap, so its edges may be out by a few tenths of an eV.", "In the slab of Pb₂ZrTiO₆, the elements' potentials have shifted from the bulk's by amounts that differ by 0.35 eV, and their mean places its edges.", "Pb₂ZrTiO₆'s bare levels, and so the dipole, are those of its partly filled plane, and may be far from a real surface's. So may the line-up, where the crystals hardly bond.", "The joined cell has rearranged, moving an atom of Sc in Sc₂Te₃ by 2.2 Å and an atom of O in Pb₂ZrTiO₆ by 3.2 Å, and another search could end elsewhere.", "Alone, the slab of Pb₂ZrTiO₆ has rearranged, moving an atom of O by 2.1 Å. Its bare levels are that slab's, and the work is measured against it.", "In the joined cell, through much of the slab of Pb₂ZrTiO₆, some distances between neighbours have changed by about 0.4 Å beyond any strain, so it may no longer have the structure that is named.", "The film is thin, and has vacuum above it, so one under an electrode could keep more polarisation. Where the cell is wide enough, it may have lost its field by splitting into columns that are polarised in opposite directions, in a pattern that depends on the cell and can differ between the joined cell and the film alone. The comparison with measurements had nearly rigid films, and doesn't test a freed one.", "The comparison with measurements had no search of the whole zone, and took every spin–orbit shift from r²SCAN, so it doesn't test how the edges of Sc₂Te₃ and Pb₂ZrTiO₆ are found here."], "why_null": "Values of bare_ionisation_energy_eV, bare_electron_affinity_eV, work_of_separation_J_per_m2 and interface_dipole_eV that aren't known to be sound are left out."}, "run_times": ["structure search with the learned potential PET-MAD and D3 (220 atoms): 1,334 s on 16 vCPUs (AMD EPYC).", "r²SCAN+rVV10 potentials and edges of a bulk crystal in our DFT code, 2 runs (10 to 20 atoms): 7 to 26 s each on 16 vCPUs (AMD EPYC, Intel Xeon).", "HSE06 band edges of a bulk crystal in our DFT code (20 atoms): 36 s on 60 vCPUs (AMD EPYC).", "HSE06 band edges of a bulk crystal in our DFT code (10 atoms): 39 s on 16 vCPUs (Intel Xeon).", "r²SCAN+rVV10 relaxation of a slab in our DFT code, 3 runs (80 to 220 atoms): 76 to 797 s each on 16 vCPUs (AMD EPYC).", "r²SCAN+rVV10 single point of a slab in our DFT code, 3 runs (80 to 220 atoms): 58 to 415 s each on 16 vCPUs (AMD EPYC).", "r²SCAN+rVV10 single point of a slab in our DFT code, 2 runs (220 atoms): 264 to 286 s each on 32 vCPUs (AMD EPYC, Intel Xeon).", "r²SCAN+rVV10 single point of a slab in our DFT code (80 atoms): 188 s on 8 vCPUs (Intel Xeon).", "r²SCAN+rVV10 single point of a slab in our DFT code, 2 runs (140 atoms): 254 to 257 s each on 16 vCPUs (Intel Xeon).", "potentials and band edges of a bulk crystal in our DFT code, in r²SCAN+rVV10, 2 runs (10 to 20 atoms): 8 s each on 16 vCPUs (AMD EPYC, Intel Xeon).", "r²SCAN+rVV10 relaxation of a slab in our DFT code, by its own optimiser, 2 runs (140 to 220 atoms): 443 to 716 s each on 32 vCPUs (AMD EPYC, Intel Xeon).", "HSE06 band edges of Sc₂Te₃, at listed points and over the zone, in our DFT code (20 atoms): 26 s on 16 vCPUs (AMD EPYC).", "HSE06 band edges of Sc₂Te₃ over the zone, without and with spin–orbit coupling, each started from r²SCAN, in our DFT code (20 atoms): 594 s on 16 vCPUs (Intel Xeon).", "HSE06 band edges of Pb₂ZrTiO₆, at listed points and over the zone, in our DFT code (10 atoms): 21 s on 16 vCPUs (AMD EPYC).", "HSE06 band edges of Pb₂ZrTiO₆ over the zone, without and with spin–orbit coupling, each started from r²SCAN, in our DFT code (10 atoms): 351 s on 16 vCPUs (Intel Xeon)."]}